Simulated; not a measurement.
{"formula": "BaHfH6", "space_group": "P2/c", "property": "effective masses", "method": {"name": "r²SCAN without spin–orbit coupling or phonons, as the bare bands' conductivity masses, averaged over each edge's carriers at 300 K", "program": "The DFT code and BoltzTraP2 26.3.1", "known_error": "In our tests against HSE06 with spin–orbit coupling, r²SCAN's mean masses were 8% off for the electrons of 12 semiconductors and 13% off for the holes of nine, which were mostly too light."}, "notes": ["A carrier's mass is the harmonic mean over directions.", "The distance to the next band is the least at one k-point, among the states within 0.1 eV of the edge.", "Coordinates of k are in the reciprocal axes of the conventional cell.", "The remaining notes are on the crystal's structure and ground state.", "The gap in r²SCAN is typically 20 to 30% too narrow, by our tests."], "values": {"electron_mass_mₑ": 1.0, "electron_masses_by_direction_mₑ": {"at 10° from [10−1]": 0.77, "along b": 0.96, "at 11° from [101]": 1.8}, "electron_density_of_states_mass_mₑ": 1.9, "effective_density_of_conduction_states_at_300_K_per_cm3": 6.5e+19, "conduction_bottom_at": "near k = (0.33, 0, −0.38)", "distance_to_the_next_conduction_band_eV": 0.04, "hole_mass_mₑ": 0.98, "hole_masses_by_direction_mₑ": {"at 6° from a": 0.59, "at 6° from the normal to the ab plane": 1.1, "along b": 2.2}, "hole_density_of_states_mass_mₑ": 1.6, "effective_density_of_valence_states_at_300_K_per_cm3": 5.3e+19, "valence_top_at": "near k = (0.63, 0.49, −0.35)", "distance_to_the_next_valence_band_eV": 0.44}, "structure": {"cell": {"a": 6.761, "b": 4.352, "c": 6.878, "beta": 116.86}, "sites": [["Ba", "2e", 0, 0.1351, 0.25], ["Hf", "2f", 0.5, 0.51, 0.25], ["H", "4g", 0.1905, 0.3541, 0.6613], ["H", "4g", 0.3154, 0.1595, 0.1143], ["H", "4g", 0.3935, 0.3232, 0.4491]], "relaxed_in": "r²SCAN", "starting_structure": "a guess, made by putting other elements into another crystal's structure, and relaxing or resizing it with learned potentials"}, "ground_state": {"method": "r²SCAN", "program": "dft", "energy_above_hull_meV_per_atom": 0, "magnetic_order": "none"}, "run_times": {"this_property": ["r²SCAN single point with band energies, 5 runs (16 atoms, 48 k-points): from 8 s (bands at 246 k-points) to 12 s (bands at 320 k-points) on 16 vCPUs (Intel Xeon), summing to 53 s.", "r²SCAN single point with band energies (16 atoms, 48 k-points, bands at 1 k-point): 8 s on 4 vCPUs (Intel Xeon).", "BoltzTraP2, band interpolation and Boltzmann transport (16 atoms, 4 bands, 568 irreducible k-points): 7 s on 4 vCPUs (Intel Xeon).", "Together these used 15 vCPU-minutes."]}}